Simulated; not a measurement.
{"material": "R-3 ZnSnF₆(01-12) on Pbca ZnAs(001)", "family": "junctions of semiconductors and insulators", "design": {"substrate": "ZnAs", "film": "ZnSnF6", "fit": 1}, "method": "One abrupt interface between two stoichiometric slabs in vacuum, at 0 K, with the film strained to the substrate. Indices are on the axes of each space group's standard setting. Each crystal was relaxed beforehand in r²SCAN+rVV10 in VASP. The learned potential PET-MAD ranked its faces and endings, and with D3 chose the arrangement, and but for magnetic metals and some other magnets set the film's thinning and inner displacements and each slab's far face, which DFT holds as they are. r²SCAN+rVV10 in our DFT code (PAW, 480 eV, dipole correction) relaxed up to 6 Å on each side of the interface, and the same atoms of each slab alone, for up to three pairs of endings. The values are those of the pair with the highest work of separation less the cost of its two cuts, which is the potential's less what the bare slabs gain in DFT. Band edges are those of the unstrained bulk crystals in HSE06, plus any spin–orbit shift, lined up by the atoms' potentials in each slab's middle, and followed to the interface along any field there. The spin–orbit shifts of ZnAs and ZnSnF₆ are from r²SCAN in VASP.", "check_against_measurements": {"summary": "The valence offsets were compared with published measurements on 103 pairs, whatever face was measured, and the conduction offsets on 40, many of them derived from measured gaps. They were 0.91 and 0.93 eV off (root mean square). Half of the valence offsets were within 0.38 eV, but 19 missed by over 1 eV, and the worst by 3.9 eV. Sorted afterwards, those with a face that is said to be made neutral by a partly filled plane, or with a warning of a field, did no better than predicting no change, and those with a gap of over 6 eV were about 1.2 eV off. The work and the dipole are unchecked. About a fifth of the library was added after this comparison: most of its magnets, ordered alloys and semimetals, every crystal of over 24 atoms, and those with Pr, Nd or a noble gas.", "properties": {"valence offset": {"bar": "missed, with a mean error in a change of 0.92 eV, against a bar of 0.35 and 1.76 for predicting no change", "least_change_taken_as_resolved": "0.95 eV"}, "conduction offset": {"bar": "missed, with a mean error in a change of 0.70 eV, against a bar of 0.35 and 1.42 for predicting no change", "least_change_taken_as_resolved": "0.95 eV"}}}, "known_limit": "Our DFT code often warns that a k-mesh, which is shifted off Γ, lacks the crystal's symmetry. For 107 bulk crystals with that warning, the HSE06 gaps were within 0.1 eV of VASP's. Its effect on the slabs is untested.", "warnings": ["Nothing tests how far the two crystals would react in time, or whether this interface could be grown. Other faces, endings or oxygen contents can give very different values."], "caution": "Some of these results are doubtful; see the notes after them.", "substrate": {"formula": "ZnAs", "space_group": "Pbca", "lattice_lengths_A": [5.661, 7.215, 7.531], "face": "(001)", "cells_in_the_ending": 1, "outer_planes_before_relaxing": "Zn₂As₂, Zn₂As₂ at 1.9 Å", "on_the_relaxed_bare_face": "each element's outermost atom lies at a depth of 0.0 Å for As and 0.6 Å for Zn", "hse06_gap_eV": 0.91, "r2scan_rvv10_gap_without_spin_orbit_coupling_eV": 0.78, "spin_orbit_coupling_included": true, "bare_ionisation_energy_eV": 4.85, "bare_electron_affinity_eV": 3.94}, "film": {"formula": "ZnSnF6", "space_group": "R-3", "lattice_lengths_A": [5.0, 5.0, 13.991], "face": "(01-12)", "cells_in_the_ending": 1, "outer_planes_before_relaxing": "F, F₂ at 1.3 Å, ZnSn at 1.8 Å, F₂ at 2.4 Å (the cut goes through a plane of F₂, and leaves it partly filled, with F)", "on_the_relaxed_bare_face": "each element's outermost atom lies at a depth of 0.0 Å for F, 1.7 Å for Sn and 2.0 Å for Zn", "note": "The lattice lengths are the unstrained crystal's, and the bare levels the strained film's.", "hse06_gap_eV": 6.33, "r2scan_rvv10_gap_without_spin_orbit_coupling_eV": 4.55, "spin_orbit_coupling_included": true, "bare_ionisation_energy_eV": 11.94, "bare_electron_affinity_eV": 5.62}, "fit": "3 cells of ZnSnF₆(01-12) on 2 of ZnAs(001), with [01-1-1] along [100], in 81.7 Å² and 216 atoms; the film is strained by +3.2% and −3.8% in the plane and +0.1% along its normal", "values": {"valence_offset_eV": -5.79, "conduction_offset_eV": -0.38, "work_of_separation_J_per_m2": 0.47, "shortest_distance_across_A": 2.12, "interface_dipole_eV": 1.3, "alignment": "staggered (type II), with the lower conduction edge in ZnSnF₆ and the higher valence edge in ZnAs"}, "standard_errors": {}, "definitions": {"valence_offset_eV": "The film's valence edge less the substrate's.", "conduction_offset_eV": "The film's conduction edge less the substrate's.", "work_of_separation_J_per_m2": "The energy to part the interface into two relaxed slabs, with the film still strained.", "shortest_distance_across_A": "The shortest distance between an atom of the substrate and one of the film.", "interface_dipole_eV": "How far joining raises the film's levels against the substrate's, from where a common vacuum level puts them."}, "search": ["the learned potential PET-MAD, with D3's dispersion, relaxed 32 placings, and has a work of separation of 0.63 J/m² for this one", "ZnAs ends, before relaxing and in one cell of its face, in Zn₂As₂, Zn₂As₂ at 1.9 Å", "ZnSnF₆ ends, before relaxing and in one cell of its face, in F, F₂ at 1.3 Å, ZnSn at 1.8 Å, F₂ at 2.4 Å (the cut goes through a plane of F₂, and leaves it partly filled, with F)"], "other_endings": [], "bonding": "shortest distance across 2.12 Å (F–Zn, the film's atom first); contacts within 1.17 times their covalent radii and 0.7 Å of both atoms' shortest: Zn–As 1.2 per nm² at 2.50 Å", "structure": {"cell_A": [[5.661, 0.0, 0.0], [0.0, 14.43, 0.0], [0.0, 0.0, 53.76]], "symbols": "Zn Zn As As As As Zn Zn Zn Zn As As As As Zn Zn Zn Zn As As As As Zn Zn Zn Zn As As As As Zn Zn Zn Zn As As As As Zn Zn Zn Zn As As As As Zn Zn Zn Zn As As As As Zn Zn Zn Zn As As As As Zn Zn Zn Zn As As As As Zn Zn Zn Zn As As As As Zn Zn Zn Zn As As As As Zn Zn Zn Zn As As As As Zn Zn F F F Zn Sn F F F F F F Zn Sn F F F F F F Zn Sn F F F F F F Zn Sn F F F F F F Zn Sn F F F F F F Zn Sn F F F F F F Zn Sn F F F F F F Zn Sn F F F F F F Zn Sn F F F F F F Zn Sn F F F F F F Zn Sn F F F F F F Zn Sn F F F F F F Zn Sn F F F F F F Zn Sn F F F F F F Zn Sn F F F", "substrate_atoms": 96, "positions_from_the_learned_potential_A": [[2.89, 6.19, 7.17], [5.59, 2.58, 7.17], [3.6, 4.0, 6.62], [4.89, 0.39, 6.62], [2.08, 3.06, 8.28], [0.74, 6.67, 8.28], [3.31, 1.01, 8.58], [5.17, 4.62, 8.58], [0.28, 0.87, 10.26], [2.55, 4.47, 10.26], [4.86, 3.09, 10.52], [3.63, 6.69, 10.52], [0.78, 4.14, 12.04], [2.05, 0.53, 12.04], [5.44, 6.38, 12.28], [3.05, 2.77, 12.28], [2.61, 6.38, 14.03], [0.22, 2.77, 14.03], [3.61, 4.14, 14.27], [4.88, 0.53, 14.27], [2.05, 3.07, 15.8], [0.78, 6.68, 15.8], [3.05, 0.84, 16.04], [5.44, 4.44, 16.04], [0.22, 0.84, 17.8], [2.61, 4.44, 17.8], [4.88, 3.07, 18.04], [3.61, 6.68, 18.04], [0.78, 4.14, 19.57], [2.05, 0.53, 19.57], [5.44, 6.38, 19.81], [3.05, 2.77, 19.81], [2.61, 6.38, 21.56], [0.22, 2.77, 21.56], [3.61, 4.14, 21.8], [4.88, 0.53, 21.8], [2.05, 3.1, 23.33], [0.77, 6.68, 23.32], [3.08, 0.87, 23.6], [5.41, 4.45, 23.63], [0.43, 0.9, 25.31], [2.45, 4.59, 25.3], [5.0, 3.04, 25.66], [3.55, 6.71, 25.6], [0.93, 4.03, 27.23], [2.04, 0.38, 27.21], [5.58, 6.19, 26.99], [2.88, 2.56, 26.79], [2.89, 13.41, 7.17], [5.59, 9.8, 7.17], [3.6, 11.21, 6.62], [4.89, 7.61, 6.62], [2.08, 10.28, 8.28], [0.74, 13.88, 8.28], [3.31, 8.22, 8.58], [5.17, 11.83, 8.58], [0.28, 8.08, 10.26], [2.55, 11.69, 10.26], [4.86, 10.3, 10.52], [3.63, 13.91, 10.52], [0.78, 11.36, 12.04], [2.05, 7.75, 12.04], [5.44, 13.59, 12.28], [3.05, 9.99, 12.28], [2.61, 13.59, 14.03], [0.22, 9.99, 14.03], [3.61, 11.36, 14.27], [4.88, 7.75, 14.27], [2.05, 10.29, 15.8], [0.78, 13.9, 15.8], [3.05, 8.05, 16.04], [5.44, 11.66, 16.04], [0.22, 8.05, 17.8], [2.61, 11.66, 17.8], [4.88, 10.29, 18.04], [3.61, 13.9, 18.04], [0.78, 11.36, 19.57], [2.05, 7.75, 19.57], [5.44, 13.59, 19.81], [3.05, 9.99, 19.81], [2.61, 13.59, 21.56], [0.22, 9.99, 21.56], [3.61, 11.36, 21.8], [4.88, 7.75, 21.8], [2.05, 10.28, 23.29], [0.79, 13.91, 23.31], [3.07, 8.06, 23.59], [5.43, 11.69, 23.59], [0.33, 8.15, 25.28], [2.48, 11.74, 25.22], [4.87, 10.29, 25.55], [3.56, 13.88, 25.57], [0.8, 11.36, 27.01], [1.94, 7.71, 27.12], [5.53, 13.58, 27.07], [2.86, 9.92, 27.06], [0.82, 1.73, 47.14], [4.62, 0.03, 45.92], [1.78, 13.82, 45.86], [3.46, 3.43, 45.21], [0.65, 0.98, 45.41], [5.15, 2.49, 44.8], [2.39, 1.83, 44.81], [0.46, 0.31, 43.54], [3.27, 13.82, 43.4], [1.34, 2.57, 42.17], [4.12, 1.84, 42.16], [0.22, 1.0, 41.61], [3.05, 3.4, 41.61], [1.99, 0.17, 41.07], [4.76, 13.86, 41.05], [2.8, 2.67, 39.78], [5.65, 1.72, 39.75], [3.69, 0.16, 38.48], [0.8, 13.85, 38.47], [2.57, 3.4, 37.92], [5.4, 1.0, 37.92], [4.34, 2.57, 37.38], [1.45, 1.83, 37.37], [5.16, 0.27, 36.1], [2.34, 13.75, 36.06], [0.38, 2.57, 34.8], [3.15, 1.82, 34.78], [4.91, 0.99, 34.27], [2.09, 3.41, 34.26], [1.01, 0.14, 33.65], [3.76, 13.89, 33.61], [1.88, 2.66, 32.4], [4.65, 1.78, 32.31], [2.72, 0.21, 30.92], [5.57, 13.9, 31.18], [1.6, 13.02, 30.71], [4.5, 1.01, 30.52], [3.41, 2.53, 29.8], [0.56, 1.86, 29.95], [4.67, 0.09, 28.77], [0.82, 6.54, 47.14], [4.62, 4.84, 45.92], [1.78, 4.2, 45.86], [3.46, 8.24, 45.21], [0.65, 5.79, 45.41], [5.15, 7.3, 44.8], [2.39, 6.64, 44.81], [0.46, 5.12, 43.54], [3.27, 4.2, 43.4], [1.34, 7.38, 42.17], [4.12, 6.65, 42.16], [0.22, 5.81, 41.61], [3.05, 8.21, 41.61], [1.99, 4.98, 41.07], [4.76, 4.24, 41.05], [2.8, 7.48, 39.78], [5.65, 6.53, 39.75], [3.69, 4.97, 38.48], [0.8, 4.23, 38.47], [2.57, 8.21, 37.92], [5.4, 5.81, 37.92], [4.34, 7.38, 37.38], [1.45, 6.64, 37.37], [5.16, 5.08, 36.1], [2.34, 4.13, 36.06], [0.38, 7.38, 34.8], [3.15, 6.63, 34.78], [4.92, 5.79, 34.29], [2.09, 8.21, 34.28], [1.0, 4.94, 33.63], [3.77, 4.26, 33.62], [1.85, 7.41, 32.46], [4.7, 6.51, 32.35], [2.72, 4.97, 30.87], [5.55, 4.27, 30.84], [1.66, 3.35, 30.57], [4.45, 5.89, 30.52], [3.38, 7.52, 30.13], [0.5, 6.78, 29.94], [4.24, 5.51, 28.61], [0.82, 11.35, 47.14], [4.62, 9.65, 45.92], [1.78, 9.01, 45.86], [3.46, 13.05, 45.21], [0.65, 10.6, 45.41], [5.15, 12.11, 44.8], [2.39, 11.45, 44.81], [0.46, 9.93, 43.54], [3.27, 9.01, 43.4], [1.34, 12.19, 42.17], [4.12, 11.46, 42.16], [0.22, 10.62, 41.61], [3.05, 13.02, 41.61], [1.99, 9.79, 41.07], [4.76, 9.05, 41.05], [2.8, 12.29, 39.78], [5.65, 11.34, 39.75], [3.69, 9.78, 38.48], [0.8, 9.04, 38.47], [2.57, 13.02, 37.92], [5.4, 10.62, 37.92], [4.34, 12.19, 37.38], [1.45, 11.45, 37.37], [5.16, 9.89, 36.1], [2.34, 8.94, 36.06], [0.38, 12.19, 34.8], [3.15, 11.44, 34.78], [4.91, 10.6, 34.29], [2.09, 13.03, 34.28], [0.99, 9.74, 33.63], [3.76, 9.06, 33.61], [1.89, 12.23, 32.46], [4.63, 11.38, 32.38], [2.6, 9.88, 31.04], [5.51, 9.12, 30.96], [1.61, 8.22, 30.71], [4.36, 10.7, 30.57], [3.28, 12.26, 29.95], [0.4, 11.6, 30.01], [4.06, 10.0, 28.75]], "relaxed_positions_A": [[2.89, 6.19, 7.17], [5.59, 2.58, 7.17], [3.6, 4.0, 6.62], [4.89, 0.39, 6.62], [2.08, 3.06, 8.28], [0.74, 6.67, 8.28], [3.31, 1.01, 8.58], [5.17, 4.62, 8.58], [0.28, 0.87, 10.26], [2.55, 4.47, 10.26], [4.86, 3.09, 10.52], [3.63, 6.69, 10.52], [0.78, 4.14, 12.04], [2.05, 0.53, 12.04], [5.44, 6.38, 12.28], [3.05, 2.77, 12.28], [2.61, 6.38, 14.03], [0.22, 2.77, 14.03], [3.61, 4.14, 14.27], [4.88, 0.53, 14.27], [2.05, 3.07, 15.8], [0.78, 6.68, 15.8], [3.05, 0.84, 16.04], [5.44, 4.44, 16.04], [0.22, 0.84, 17.8], [2.61, 4.44, 17.8], [4.88, 3.07, 18.04], [3.61, 6.68, 18.04], [0.78, 4.14, 19.57], [2.05, 0.53, 19.57], [5.44, 6.38, 19.81], [3.05, 2.77, 19.81], [2.61, 6.38, 21.56], [0.22, 2.77, 21.56], [3.61, 4.14, 21.8], [4.88, 0.53, 21.8], [2.08, 3.07, 23.37], [0.77, 6.65, 23.32], [3.09, 0.83, 23.6], [5.45, 4.4, 23.65], [0.42, 0.86, 25.35], [2.74, 4.48, 25.3], [5.05, 3.02, 25.78], [3.57, 6.71, 25.63], [1.06, 4.14, 27.22], [2.02, 0.33, 27.24], [5.6, 6.27, 26.97], [2.96, 2.48, 26.98], [2.89, 13.41, 7.17], [5.59, 9.8, 7.17], [3.6, 11.21, 6.62], [4.89, 7.61, 6.62], [2.08, 10.28, 8.28], [0.74, 13.88, 8.28], [3.31, 8.22, 8.58], [5.17, 11.83, 8.58], [0.28, 8.08, 10.26], [2.55, 11.69, 10.26], [4.86, 10.3, 10.52], [3.63, 13.91, 10.52], [0.78, 11.36, 12.04], [2.05, 7.75, 12.04], [5.44, 13.59, 12.28], [3.05, 9.99, 12.28], [2.61, 13.59, 14.03], [0.22, 9.99, 14.03], [3.61, 11.36, 14.27], [4.88, 7.75, 14.27], [2.05, 10.29, 15.8], [0.78, 13.9, 15.8], [3.05, 8.05, 16.04], [5.44, 11.66, 16.04], [0.22, 8.05, 17.8], [2.61, 11.66, 17.8], [4.88, 10.29, 18.04], [3.61, 13.9, 18.04], [0.78, 11.36, 19.57], [2.05, 7.75, 19.57], [5.44, 13.59, 19.81], [3.05, 9.99, 19.81], [2.61, 13.59, 21.56], [0.22, 9.99, 21.56], [3.61, 11.36, 21.8], [4.88, 7.75, 21.8], [2.04, 10.26, 23.29], [0.79, 13.9, 23.32], [3.09, 8.05, 23.6], [5.4, 11.68, 23.57], [0.41, 8.18, 25.25], [2.36, 11.79, 25.22], [4.9, 10.28, 25.5], [3.57, 13.87, 25.57], [0.79, 11.25, 27.09], [1.95, 7.72, 27.17], [5.54, 13.45, 27.02], [2.88, 9.9, 26.89], [0.75, 1.74, 47.0], [4.55, 0.04, 45.78], [1.71, 13.83, 45.72], [3.4, 3.43, 45.07], [0.59, 0.99, 45.27], [5.08, 2.49, 44.66], [2.32, 1.84, 44.67], [0.39, 0.32, 43.4], [3.2, 13.82, 43.25], [1.27, 2.58, 42.03], [4.05, 1.85, 42.02], [0.15, 1.0, 41.47], [2.98, 3.41, 41.47], [1.92, 0.18, 40.92], [4.69, 13.86, 40.91], [2.74, 2.68, 39.64], [5.58, 1.73, 39.61], [3.62, 0.17, 38.34], [0.73, 13.86, 38.33], [2.5, 3.41, 37.78], [5.33, 1.0, 37.78], [4.27, 2.58, 37.24], [1.38, 1.84, 37.23], [5.09, 0.28, 35.96], [2.27, 13.76, 35.92], [0.31, 2.57, 34.65], [3.08, 1.83, 34.64], [4.84, 1.04, 34.08], [2.02, 3.4, 34.06], [0.96, 0.17, 33.58], [3.72, 13.88, 33.54], [1.81, 2.73, 32.27], [4.58, 1.81, 32.2], [2.75, 0.22, 30.84], [5.56, 13.98, 31.12], [1.57, 13.11, 30.52], [4.49, 1.06, 30.39], [3.45, 2.53, 29.54], [0.57, 1.86, 29.88], [4.68, 0.05, 28.7], [0.75, 6.55, 47.0], [4.55, 4.85, 45.78], [1.71, 4.21, 45.72], [3.4, 8.24, 45.07], [0.59, 5.8, 45.27], [5.08, 7.3, 44.66], [2.32, 6.65, 44.67], [0.39, 5.13, 43.4], [3.2, 4.2, 43.25], [1.27, 7.39, 42.03], [4.05, 6.66, 42.02], [0.15, 5.81, 41.47], [2.98, 8.22, 41.47], [1.92, 4.99, 40.92], [4.69, 4.24, 40.91], [2.74, 7.49, 39.64], [5.58, 6.54, 39.61], [3.62, 4.98, 38.34], [0.73, 4.24, 38.33], [2.5, 8.22, 37.78], [5.33, 5.81, 37.78], [4.27, 7.39, 37.24], [1.38, 6.65, 37.23], [5.09, 5.09, 35.96], [2.27, 4.14, 35.92], [0.31, 7.38, 34.65], [3.08, 6.64, 34.64], [4.86, 5.79, 34.12], [2.02, 8.21, 34.11], [0.97, 5.01, 33.59], [3.74, 4.25, 33.54], [1.77, 7.47, 32.3], [4.58, 6.47, 32.24], [2.62, 4.88, 30.7], [5.49, 4.24, 30.75], [1.46, 3.61, 29.63], [4.35, 5.81, 30.41], [3.36, 7.48, 30.05], [0.39, 6.73, 29.86], [4.17, 5.39, 28.51], [0.75, 11.36, 47.0], [4.55, 9.66, 45.78], [1.71, 9.02, 45.72], [3.4, 13.05, 45.07], [0.59, 10.61, 45.27], [5.08, 12.11, 44.66], [2.32, 11.46, 44.67], [0.39, 9.94, 43.4], [3.2, 9.01, 43.25], [1.27, 12.2, 42.03], [4.05, 11.47, 42.02], [0.15, 10.62, 41.47], [2.98, 13.03, 41.47], [1.92, 9.79, 40.92], [4.69, 9.05, 40.91], [2.74, 12.3, 39.64], [5.58, 11.35, 39.61], [3.62, 9.79, 38.34], [0.73, 9.05, 38.33], [2.5, 13.03, 37.78], [5.33, 10.62, 37.78], [4.27, 12.2, 37.24], [1.38, 11.46, 37.23], [5.09, 9.9, 35.96], [2.27, 8.95, 35.92], [0.31, 12.19, 34.65], [3.08, 11.45, 34.64], [4.85, 10.62, 34.12], [2.03, 13.04, 34.12], [0.95, 9.78, 33.56], [3.72, 9.05, 33.53], [1.83, 12.29, 32.31], [4.55, 11.36, 32.26], [2.6, 9.84, 30.95], [5.51, 9.15, 30.86], [1.57, 8.2, 30.45], [4.33, 10.68, 30.44], [3.23, 12.23, 29.84], [0.33, 11.66, 29.98], [4.05, 9.93, 28.66]], "largest_force_eV_per_A": 0.032}, "notes_on_the_results": {"warnings": ["ZnSnF₆'s bare levels, and so the dipole, are those of its partly filled plane, and may be far from a real surface's. So may the line-up, where the crystals hardly bond.", "The comparison with measurements had no search of the whole zone, and took every spin–orbit shift from r²SCAN, so it doesn't test how the edges of ZnAs are found here."]}, "run_times": ["structure search with the learned potential PET-MAD and D3 (216 atoms): 603 s on 16 vCPUs (AMD EPYC).", "r²SCAN+rVV10 potentials and edges of a bulk crystal in our DFT code, 2 runs (8 to 16 atoms): 4 to 7 s each on 16 vCPUs (AMD EPYC).", "HSE06 band edges of a bulk crystal in our DFT code, 2 runs (8 to 16 atoms): 13 s each on 16 vCPUs (AMD EPYC).", "r²SCAN+rVV10 relaxation of a slab in our DFT code, 3 runs (96 to 216 atoms): 203 to 2,288 s each on 16 vCPUs (Intel Xeon).", "r²SCAN+rVV10 single point of a slab in our DFT code, 3 runs (96 to 216 atoms): 67 to 1,069 s each on 16 vCPUs (Intel Xeon).", "HSE06 band edges of ZnAs, at listed points and over the zone, in our DFT code (16 atoms): 15 s on 16 vCPUs (AMD EPYC).", "HSE06 band edges of ZnSnF₆, at listed points and over the zone, in our DFT code (8 atoms): 13 s on 16 vCPUs (AMD EPYC)."]}